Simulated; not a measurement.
{"formula": "Na2RuH2F8", "space_group": "C2/m", "property": "Bader charges", "method": {"name": "r²SCAN, with Bader's analysis of the density", "program": "our DFT code", "known_error": "In our tests on over 100 crystals, our DFT code's and VASP's mean charges of an element differed by 0.01 e in the median, and by about 0.3 e at most, in perchlorates, where our DFT code's match a calculation with all the electrons."}, "notes": ["Sites are numbered by element in the order of the structure's list, and are given only where an element's atoms differ by 0.05 e or more.", "A Bader charge is not an oxidation state: in a salt it's usually smaller, and in an alloy it also counts how the atoms share the space.", "Our own script averages the atoms' charges, and gives any maximum of the density on a bond between two like atoms of a non-metal or metalloid to those atoms.", "The remaining notes are on the crystal's structure and ground state.", "r²SCAN can choose the wrong magnetic order, or give one to a crystal that really has none."], "caution": "The crystal's structure or ground state is in some doubt; see the notes after the results.", "structure": {"cell": {"a": 7.397, "b": 8.005, "c": 5.46, "beta": 114.35}, "sites": [["Na", "4g", 0, 0.2647, 0], ["Ru", "2c", 0, 0, 0.5], ["H", "4i", 0.3525, 0, 0.2766], ["F", "4i", 0.1447, 0, 0.2693], ["F", "4i", 0.4672, 0, 0.2361], ["F", "8j", 0.1671, 0.1661, 0.7379]], "relaxed_in": "r²SCAN", "starting_structure": "a guess, made by putting other elements into another crystal's structure, and relaxing or resizing it with learned potentials"}, "values": {"mean_charges_e": {"Na": 0.92, "Ru": 2.22, "H": 0.76, "F": -0.7}, "charges_of_unlike_sites_e": {"F1": -0.69, "F2": -0.78, "F3": -0.66}, "mean_basin_volumes_Å3": {"Na": 8.1, "Ru": 10.6, "H": 0.9, "F": 14.8}}, "ground_state": {"method": "r²SCAN", "program": "our DFT code", "energy_above_hull_meV_per_atom": 0, "magnetic_order": "antiferromagnetic", "kind_of_order_is_decided_in_this_method": false}, "notes_on_the_results": {"notes": ["The remaining notes are on the crystal's structure and ground state.", "The magnetic order is undecided, since the lowest states are too close to rank with confidence.", "The gap depends on the order: in r²SCAN and on the same k-points, another state, with a net moment of 2.0 μB per formula unit, has a gap that is 0.08 eV narrower.", "Without a U, the gap in r²SCAN of a compound with moments on an open d shell can be several times too narrow.", "The ground state leaves out spin–orbit coupling, which is strong on Ru, and can change or remove the moments, and with them the order and any gap."]}, "run_times": {"this_property": ["Our DFT code, r²SCAN single point with Bader charges (26 atoms, 147 k-points, spin-polarised): 22 s on 16 vCPUs (Intel Xeon)."]}}